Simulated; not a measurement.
{"formula": "CaGa2Bi2", "space_group": "R-3m", "property": "plasma frequency and Fermi velocity", "method": {"name": "r²SCAN+rVV10", "program": "The DFT code and BoltzTraP2 26.3.1", "known_error": "In our tests on 28 metals, its plasma frequencies missed the measured ones by 13% in the median and were mostly too high, most of all in the magnets Fe and FeSn, at 1.7 and 2.6 times the measured."}, "notes": ["BoltzTraP2 interpolated the bands from 438 irreducible k-points. The sums over the Fermi surface are at 300 K, without spin–orbit coupling. The plasma frequency is Drude's, unscreened. All electrons are taken to have one mean free path λ, which isn't calculated. Correlations that make electrons heavier are left out."], "caution": "Some of these results are doubtful; see the notes after them.", "structure": {"cell": {"a": 4.416, "c": 26.197}, "sites": [["Ca", "3a", 0, 0, 0], ["Ga", "6c", 0, 0, 0.4536], ["Bi", "6c", 0, 0, 0.2551]], "relaxed_in": "r²SCAN+rVV10", "starting_structure": "a guess, made by putting other elements into another crystal's structure, and relaxing or resizing it with learned potentials"}, "values": {"plasma_frequency_eV": 1.34, "rms_fermi_velocity_1e5_m_per_s": 6.33, "resistivity_times_mean_free_path_1e-16_ohm_m2": 177, "lowest_plasma_frequency_eV": 1.33, "highest_plasma_frequency_eV": 1.36, "resistivity_times_mean_free_path_along_best_axis_1e-16_ohm_m2": 167, "resistivity_times_mean_free_path_along_worst_axis_1e-16_ohm_m2": 183}, "ground_state": {"method": "r²SCAN+rVV10", "program": "dft", "energy_above_hull_meV_per_atom": 42, "magnetic_order": "none"}, "notes_on_the_results": {"notes": ["The plasma frequency is 1.33 eV in the ab plane and 1.36 along c, with a root mean square of 1.34. On their own k-mesh, these sums have 0.050 states per eV and atom at the Fermi level.", "The resistivity times λ is 183 × 10⁻¹⁶ Ω m² in the ab plane and 167 along c, with a harmonic mean of 177.", "In this method it has few carriers, whose number rests on a slight overlap of the bands, so these figures are only rough.", "The remaining notes are on the crystal's structure and ground state.", "Spin–orbit coupling takes the ground state's density of states at the Fermi level from 0.05 to 0.07 per eV per atom."]}, "run_times": {"this_property": ["r²SCAN+rVV10 single point with band energies, 2 runs (5 atoms, 196 k-points): 11 s (bands at 66 k-points) and 17 s (bands at 144 k-points) on 4 vCPUs (AMD EPYC).", "r²SCAN+rVV10 single point with band energies, 3 runs (5 atoms, 196 k-points): from 7 s (bands at 320 k-points) to 8 s (bands at 438 k-points) on 16 vCPUs (AMD EPYC), summing to 23 s.", "BoltzTraP2, band interpolation and Boltzmann transport, 3 runs (5 atoms, 2 bands): from 2 s (66 irreducible k-points) to 4 s (438 irreducible k-points) on 4 vCPUs (Intel Xeon), summing to 9 s.", "Together these used 8.6 vCPU-minutes."]}}